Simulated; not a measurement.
{"material": "amorphous Ge₂₇Ga₆Si₆Te₅₁.₂Se₉.₈", "family": "chalcogenide glasses", "design": {"Ge": 27, "As": 0, "Sb": 0, "Si": 6, "Ga": 6, "chalcogens": {"Te": 84, "Se": 16}}, "nominal_atomic_percent": {"Ge": 27, "Ga": 6, "Si": 6, "Te": 51.24, "Se": 9.76}, "method": "One small cell of this glass, which a learned potential quenched from the melt. r²SCAN-D3 in the DFT code relaxed the atoms without spin, in a cell whose volume the potential had set, and HSE06 was run on the result. A gap lies between a cell's highest filled and lowest empty levels at Γ. The gap without tail states leaves about four orbitals per hundred atoms out of each band. The formation energy is from the elements' crystals, with no correction. The quench is many orders of magnitude faster than any real melt's, and the glass has no hydrogen or pores, so a deposited film may be denser or lighter. This composition may crystallise or unmix when it is really melted. In tests r²SCAN-D3 lowered the potential's resting cells by 20 to 75 meV/atom, so the potential's structures are approximate.", "check_against_measurements": "None of these values has been checked against measurements.", "atoms_in_the_cell": {"Ga": 4, "Ge": 22, "Se": 8, "Si": 5, "Te": 41}, "shows_crystalline_order": false, "formation_energy_ev_per_atom": -0.035, "r2scan_gap_ev": 0.444, "r2scan_gap_without_tail_states_ev": 1.027, "hse06_gap_ev": 0.708, "hse06_gap_without_tail_states_ev": 1.372, "relaxation": {"converged": true, "steps": 18, "energy_change_ev": -2.031, "largest_force_left_ev_per_angstrom": 0.053}, "structure_from_the_learned_potential": {"cubic_cell_side_angstrom": 13.809, "positions_angstrom": {"Ga": [[9.545, 13.509, 13.378], [2.058, 8.233, 9.68], [10.368, 12.147, 10.011], [5.793, 4.049, 4.26]], "Ge": [[4.487, 3.018, 9.742], [10.045, 5.896, 12.461], [6.96, 2.682, 13.787], [4.445, 10.421, 3.727], [5.725, 5.392, 11.974], [9.796, 8.252, 8.269], [11.799, 5.655, 5.858], [12.837, 5.741, 9.451], [12.535, 10.84, 8.054], [13.454, 0.868, 2.875], [10.098, 10.364, 3.065], [5.301, 0.756, 2.82], [3.901, 10.879, 7.881], [5.549, 13.67, 5.212], [5.908, 13.564, 8.545], [1.446, 12.314, 4.989], [4.904, 8.74, 1.769], [12.978, 2.201, 11.07], [11.356, 3.258, 0.716], [9.061, 7.599, 4.677], [1.059, 0.916, 0.737], [3.359, 9.6, 5.812]], "Se": [[3.06, 12.276, 3.104], [10.014, 10.958, 7.913], [7.253, 5.187, 13.776], [12.092, 13.227, 13.642], [12.988, 12.31, 3.374], [0.617, 1.593, 4.965], [12.342, 10.875, 10.792], [1.042, 9.954, 5.618]], "Si": [[13.029, 11.541, 1.214], [4.587, 7.519, 11.746], [13.594, 12.364, 12.014], [2.137, 3.031, 4.096], [2.873, 6.574, 3.583]], "Te": [[3.537, 13.437, 7.14], [7.442, 4.663, 6.26], [9.407, 8.514, 12.596], [1.28, 11.142, 13.645], [5.55, 0.808, 10.853], [9.477, 4.992, 4.333], [10.514, 5.276, 8.325], [3.692, 7.039, 5.926], [0.569, 3.686, 9.331], [10.985, 0.761, 9.138], [3.9, 3.177, 5.857], [12.582, 6.697, 11.829], [7.967, 8.143, 10.35], [7.556, 8.069, 6.735], [12.932, 13.493, 7.537], [5.302, 9.55, 13.023], [2.099, 7.236, 12.097], [6.794, 4.459, 9.791], [6.324, 11.014, 8.827], [9.574, 2.269, 12.748], [11.764, 9.406, 1.174], [11.1, 1.948, 2.932], [3.204, 2.245, 1.916], [7.348, 2.469, 2.784], [3.749, 3.731, 12.256], [8.536, 12.697, 1.826], [7.403, 0.916, 6.777], [8.153, 8.579, 2.47], [0.241, 7.498, 7.972], [2.157, 10.827, 9.798], [5.931, 12.926, 0.863], [6.63, 11.314, 4.83], [4.6, 7.63, 9.193], [8.365, 12.117, 11.582], [2.215, 8.45, 2.052], [10.831, 5.729, 1.258], [0.805, 5.136, 3.65], [4.946, 5.76, 2.403], [11.47, 8.339, 5.312], [1.109, 0.316, 10.889], [0.075, 3.293, 13.623]]}}, "structure_relaxed_by_dft": {"cubic_cell_side_angstrom": 13.809, "positions_angstrom": {"Ga": [[9.738, 13.53, 13.435], [1.896, 8.174, 9.681], [10.294, 12.189, 10.036], [5.758, 4.208, 4.279]], "Ge": [[4.374, 2.653, 10.09], [9.452, 5.541, 12.748], [6.832, 2.83, 13.684], [4.733, 10.335, 3.849], [5.522, 5.355, 12.098], [9.864, 8.311, 7.997], [11.66, 5.524, 5.494], [12.642, 5.722, 9.163], [12.63, 10.99, 7.96], [13.613, 1.086, 2.84], [10.069, 10.624, 3.009], [5.235, 0.558, 2.977], [3.934, 10.8, 7.848], [5.865, 13.615, 5.384], [5.993, 13.334, 8.737], [1.604, 12.299, 4.824], [4.721, 8.645, 1.901], [12.877, 2.323, 11.121], [11.469, 3.281, 0.754], [9.113, 7.729, 4.382], [1.226, 1.182, 0.667], [3.421, 9.498, 5.786]], "Se": [[3.334, 12.077, 2.987], [9.996, 10.954, 8.008], [7.106, 5.37, 0.159], [12.307, 13.468, 13.587], [13.206, 12.463, 3.246], [0.522, 1.654, 5.089], [12.426, 11.03, 10.68], [1.139, 9.973, 5.441]], "Si": [[13.182, 11.669, 1.069], [4.312, 7.454, 11.841], [13.702, 12.528, 11.86], [2.048, 3.107, 4.315], [2.694, 6.671, 3.662]], "Te": [[3.763, 13.388, 7.08], [7.376, 4.777, 6.215], [9.949, 8.225, 12.043], [1.421, 11.305, 13.471], [5.408, 0.349, 11.054], [9.202, 5.083, 4.089], [10.481, 5.032, 7.915], [3.586, 6.934, 6.033], [0.493, 3.78, 9.385], [10.748, 0.824, 9.198], [3.882, 3.37, 5.964], [12.259, 6.508, 11.653], [8.108, 7.707, 10.101], [7.588, 8.247, 6.412], [12.653, 13.652, 7.477], [5.51, 9.246, 13.23], [1.807, 7.29, 12.155], [6.713, 4.105, 10.181], [6.248, 10.728, 9.005], [9.635, 2.332, 12.815], [11.726, 9.707, 1.07], [11.176, 1.96, 2.956], [3.209, 2.382, 2.166], [7.131, 2.527, 2.733], [3.849, 3.412, 12.674], [8.834, 13.071, 2.064], [7.516, 0.929, 7.1], [8.287, 8.768, 2.162], [0.074, 7.553, 7.896], [1.916, 10.816, 9.439], [6.268, 12.79, 1.029], [6.902, 11.219, 5.04], [4.502, 7.584, 9.334], [8.66, 11.752, 11.963], [2.068, 8.477, 2.053], [10.832, 5.741, 1.302], [0.708, 5.145, 3.7], [4.704, 5.851, 2.339], [11.536, 8.289, 5.063], [1.115, 0.599, 10.844], [0.15, 3.516, 13.657]]}}, "run_times": ["a learned potential's quench at 0.5 K/ps in LAMMPS, 4 melts to a run, 4 runs (400 atoms): 7,410 to 7,711 s each on 4 vCPUs (Intel Xeon).", "a learned potential's quench of 6 small cells in LAMMPS (80 atoms): 229 s on 4 vCPUs (Intel Xeon).", "r²SCAN-D3 relaxation, 6 runs (78 to 83 atoms): 102 to 400 s each on 16 vCPUs (AMD EPYC, Intel Xeon).", "r²SCAN-D3 single point, 6 runs (78 to 83 atoms): 10 to 13 s each on 16 vCPUs (AMD EPYC).", "HSE06 single point, 6 runs (78 to 83 atoms): 29 to 63 s each on 16 vCPUs (AMD EPYC, Intel Xeon)."]}